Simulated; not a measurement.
{"formula": "YOsH5", "space_group": "Cmcm", "property": "elastic stiffness", "method": {"name": "r²SCAN, from the stresses under strains of about 1% with the atoms relaxed, at 0 K", "program": "dft", "known_error": "In our tests of r²SCAN on semiconductors and insulators without moments, the bulk modulus was typically 6% from the measured one (167 crystals), and the shear modulus 4%, mostly too high (57)."}, "notes": ["The constants are the independent ones, in Voigt's notation, with x along a and y in the plane of a and b.", "The first three moduli are a polycrystal's, as Hill's means of Reuss's and Voigt's bounds, and they give the sound speeds and the Debye temperature. The hydrostatic bulk modulus is a single crystal's, in the limit of zero pressure. The minimum conductivity is Cahill's estimate of what vibrations alone would carry in the same solid fully disordered, at high temperature, and isn't the crystal's.", "An elastically stable crystal can still have unstable vibrations.", "The values leave out spin–orbit coupling.", "The remaining notes are on the crystal's structure and ground state.", "The gap in r²SCAN is typically 20 to 30% too narrow, by our tests.", "With spin–orbit coupling a gap in r²SCAN is usually too narrow, so it needn't be nearer the real one than the gap without."], "structure": {"cell": {"a": 4.774, "b": 8.319, "c": 6.135}, "sites": [["Y", "4c", 0, 0.3309, 0.25], ["Os", "4a", 0, 0, 0], ["H", "4c", 0, 0.8894, 0.25], ["H", "16h", 0.2373, 0.3737, 0.5662]], "relaxed_in": "r²SCAN", "starting_structure": "a guess, made by putting other elements into another crystal's structure, and relaxing or resizing it with learned potentials"}, "values": {"bulk_modulus_GPa": 93.0, "shear_modulus_GPa": 52.0, "young_modulus_GPa": 131, "poisson_ratio": 0.26, "elastically_stable": true, "elastic_constants_GPa": {"C11": 193, "C12": 57.1, "C13": 46.2, "C22": 153, "C23": 30.8, "C33": 232, "C44": 35.4, "C55": 43.4, "C66": 46.4}, "density_g_per_cm3": 7.75, "hydrostatic_bulk_modulus_GPa": 91.9, "bulk_modulus_bounds_GPa": [91.9, 94.1], "shear_modulus_bounds_GPa": [49.2, 54.7], "universal_anisotropy_index": 0.57, "bulk_over_shear_modulus": 1.79, "young_moduli_along_x_y_z_GPa": [166, 135, 219], "linear_compressibilities_along_x_y_z_per_TPa": [3.03, 4.77, 3.07], "longitudinal_sound_speed_km_per_s": 4.58, "transverse_sound_speed_km_per_s": 2.59, "mean_sound_speed_km_per_s": 2.88, "debye_temperature_K": 417, "minimum_lattice_thermal_conductivity_W_per_m_K": 1.3}, "ground_state": {"method": "r²SCAN", "program": "dft", "energy_above_hull_meV_per_atom": 0, "magnetic_order": "none"}, "run_times": {"this_property": ["r²SCAN relaxation in a fixed cell for the elastic constants, 7 runs (14 atoms, 144 k-points): from 7 s to 12 s (both of those: 4 steps) on 16 vCPUs (Intel Xeon), summing to 62 s."]}}